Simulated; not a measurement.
{"formula": "Ba4LaRu3O12", "space_group": "Cm", "property": "magnetic ground state among collinear orders", "method": {"name": "r²SCAN", "program": "dft", "known_error": "On insulators without a U in our tests, it told rightly whether a magnet has a net moment or is an antiferromagnet in 124 of 135, missed measured ordered moments by 0.4 μB on average, and gave an order to 9 of 22 that really have none. Its competing phases and elements may have used any of our builds. Put on one zero, their energies agreed within 0.13 meV per atom in nine of ten, but about one magnetic run in fifty ended in another state."}, "notes": ["The moments are spins alone, and a site's is that within a sphere whose radius is about 0.4 of its atom's shortest bond. That holds only a third to three quarters of a 4d or 5d ion's spin.", "A label such as Ru2 counts that element's sites, in the structure's order.", "The crystal's structure is within 0.1 Å of space group C2/m."], "caution": "Some of these results are doubtful; see the notes after them.", "structure": {"cell": {"a": 10.336, "b": 5.917, "c": 10.476, "beta": 107.95}, "sites": [["Ba", "2a", 0, 0, 0], ["Ba", "2a", 0.1516, 0, 0.4366], ["Ba", "2a", 0.4089, 0, 0.2294], ["Ba", "2a", 0.5641, 0, 0.6689], ["La", "2a", 0.2819, 0, 0.8345], ["Ru", "2a", 0.6879, 0, 0.0814], ["Ru", "2a", 0.7809, 0, 0.333], ["Ru", "2a", 0.8761, 0, 0.5871], ["O", "2a", 0.0688, 0, 0.6703], ["O", "2a", 0.4951, 0, 0.9989], ["O", "2a", 0.6772, 0, 0.4716], ["O", "2a", 0.8869, 0, 0.1966], ["O", "4b", 0.1625, 0.2635, 0.2163], ["O", "4b", 0.217, 0.2687, 0.9659], ["O", "4b", 0.3473, 0.2685, 0.7018], ["O", "4b", 0.402, 0.2685, 0.4513]], "relaxed_in": "r²SCAN", "starting_structure": "a guess, made by putting other elements into another crystal's structure, and relaxing or resizing it with learned potentials"}, "values": {"magnetic_order": "antiferromagnetic", "kind_of_order_is_decided_in_this_method": false, "net_moment_μB_per_formula_unit": 0.0, "site_moments_μB": {"Ru2": [0.65, -0.65], "Ru1": [1.26, -1.26], "Ru3": [1.3, -1.3], "O5": [0.1, -0.1], "O4": [0.07, -0.07], "O3": [0.07, -0.07], "O7": [0.13, -0.13], "O6": [0.11, -0.11], "O1": [0.11, -0.11], "O2": [0.12, -0.12]}, "list_of_orders": [{"order": "the ground state's order (spins opposed in half of the Ru–Ru pairs at 2.48 Å, 2/3 at 5.94 Å and 1/3 at 6.05 Å)", "energy_meV_per_magnetic_atom": -69}, {"order": "spins opposed in half of the Ru–Ru pairs at 2.48 Å, none at 5.94 Å and all at 6.05 Å", "energy_meV_per_magnetic_atom": -50}, {"order": "spins opposed in half of the Ru–Ru pairs at 2.48 Å, none at 5.94 Å and none at 6.05 Å", "energy_meV_per_magnetic_atom": -44}, {"order": "spins opposed in all of the Ru–Ru pairs at 2.48 Å, 2/3 at 5.94 Å and 2/3 at 6.05 Å", "energy_meV_per_magnetic_atom": -34}, {"order": "parallel spins", "energy_meV_per_magnetic_atom": 0}]}, "ground_state": {"method": "r²SCAN", "program": "dft", "energy_above_hull_meV_per_atom": 5}, "notes_on_the_results": {"notes": ["By their coarse meshes of k-points, the list's energies can be several meV off.", "The crystal's relaxation began in space group R-3m with 20 atoms in the primitive cell, and didn't keep that symmetry.", "The magnetic order is undecided, since the lowest states are too close to rank with confidence. One of them has a net moment of 1.0 μB per formula unit, and the values are for another. Spins are parallel out to 2.51 Å, and opposed in all of the Ru2–Ru3 pairs at 2.54 Å. The spins form (011) layers 1.3 Å apart, two up and two down.", "This is the lowest state found from 17 collinear starts. The list's distances and energies, per Ru, are from rougher runs with fewer k-points, on the structure to which parallel spins first relaxed. With the two compared states relaxed and with the full k-points, this state lies 66 meV per Ru below parallel spins. The gap depends on the order: in r²SCAN and on the same k-points, another state, with a net moment of 1.0 μB per formula unit, has a gap that is 0.07 eV narrower. The list leaves out further states, from −30 up. In the list, the states at −50, −44 and 0 are metals.", "The starting structure's symmetry leaves electrons in a partly filled degenerate level, which this order's lower symmetry splits. Parallel spins weren't found with it split alike, so the difference between the two isn't a coupling of spins alone.", "Without a U, the gap in r²SCAN of a compound with moments on an open d shell can be several times too narrow.", "The ground state leaves out spin–orbit coupling, which is strong on Ru, and can change or remove the moments, and with them the order and any gap."]}}